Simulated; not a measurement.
{"formula": "NiHf4S8", "space_group": "C2/m", "property": "orbital make-up of the electronic states", "method": {"name": "r²SCAN, with Löwdin's projections of the states", "program": "our DFT code", "known_error": "In our tests on 61 crystals, our DFT code and VASP agreed within 0.05 eV on a centre and 1 point on a share nine times in ten, but another choice of orbitals often changes a share by 10 to 60% of itself, and typically moves a centre by 0.1 eV, or by 0.3 for an early metal's d and 0.7 for a metal's p."}, "notes": ["Our DFT code projects the states on free atoms' orbitals, made orthogonal by Löwdin's method, and our own script averages over energy, so counts and shares are approximate.", "A shell's centre is the mean energy of the middle 80% of its filled states, over all its element's atoms, and its marks are the means around their 10% and 90% points. Its count includes its share of the bonds, so a formally empty shell has one too.", "Energies are from the Fermi level, and states are counted down to −12 eV, or −17 for Hf 5d and S 3p. A shell may have gaps between its marks, so its centre is a mean and needn't be a level. Weight in a distant band can pull a mark far out, and the centre too.", "Densities of states are of both spins, and are converged to about 5%, except beside narrow peaks and in dips. Those at the Fermi level are averaged over about 0.1 eV, so beside a steep edge they take in its tail.", "The rest of the states lies in shells that aren't named, such as most elements' outer s, or in no orbital, as between the atoms. Most metals' empty p shells aren't projected on, so their neighbours' counts and shares take in part of that weight.", "These states are calculated without spin–orbit coupling, which would split Hf 5d.", "The remaining notes are on the crystal's structure and ground state.", "Without a U, r²SCAN can turn an insulating sulfide or selenide with moments into a metal, as r²SCAN did GaV₄S₈ in our tests, though most such metals had no gap in HSE06 either.", "r²SCAN can give a metal moments that are too large, or that the real one lacks, and can choose the wrong order."], "structure": {"cell": {"a": 11.587, "b": 7.204, "c": 8.461, "beta": 132.75}, "sites": [["Ni", "2a", 0, 0, 0], ["Hf", "4h", 0, 0.2525, 0.5], ["Hf", "4i", 0.2605, 0, 0.0014], ["S", "4i", 0.0361, 0, 0.3235], ["S", "4i", 0.4533, 0, 0.6636], ["S", "8j", 0.2045, 0.2417, 0.1659]], "relaxed_in": "r²SCAN", "starting_structure": "a guess, made by putting other elements into another crystal's structure, and relaxing or resizing it with learned potentials"}, "values": {"filled_shells": {"Ni 3d": {"electrons_per_atom": 8.8, "centre_eV": -1.87, "lower_mark_eV": -4.2, "upper_mark_eV": -0.7}, "Hf 5d": {"electrons_per_atom": 2.7, "centre_eV": null, "lower_mark_eV": null, "upper_mark_eV": -1.6}, "S 3p": {"electrons_per_atom": 4.6, "centre_eV": -4.27, "lower_mark_eV": -6.1, "upper_mark_eV": -2.5}}, "states_at_the_fermi_level_per_eV_per_atom": 0.25, "mean_states_per_eV_per_atom_in_ranges_from_the_fermi_level": {"−1.5 to 0 eV": 0.29, "−0.3 to 0 eV": 0.37, "0 to 0.3 eV": 0.3, "0 to 1.5 eV": 0.46}, "shares_at_the_fermi_level_percent": {"Hf 5d": 47, "Ni 3d": 30, "S 3p": 16, "the rest": 7}, "states_at_the_fermi_level_per_eV_per_atom_of_its_element": {"Ni 3d": 0.99, "Hf 5d": 0.39, "S 3p": 0.066}}, "ground_state": {"method": "r²SCAN", "program": "our DFT code", "energy_above_hull_meV_per_atom": 62, "magnetic_order": "antiferromagnetic"}, "notes_on_the_results": {"notes": ["Part of Hf 5d lies far down, among the s bands, which pull its lower mark down to −12.7 eV, and can pull its centre too, which comes out at −5.11 eV, so neither is given as a value.", "Within 1.5 eV of the Fermi level the density of states, per eV and atom and averaged over about 0.1 eV, is highest (0.67) at −1.45 eV. It stays above half of that from −2.03 to −1.02 eV, which reaches beyond those 1.5 eV. Within 1.5 eV of the Fermi level it is lowest (0.003) at −0.75 eV."]}, "run_times": {"this_property": ["Our DFT code, r²SCAN single point with density of states (26 atoms, 100 k-points, 576-point k-mesh for the density of states, spin-polarised): 12 min on 16 vCPUs (AMD EPYC)."]}}